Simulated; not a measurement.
{"series": "Cu clusters on monolayer 1T-HfS₂", "what_changes": "the number of atoms", "about": "These values are gathered from the members' own records, and the series may have further members that aren't given here. A pair of members is compared in the methods that have both. The methods disagree on it if two put it in opposite orders, each by more than any stated margin, and it's otherwise too close to tell if one is within that margin. Signs are counted likewise. A percentage is null where the mean size is within the margin. Agreement between methods doesn't show that they're right.", "quantities": [{"quantity": "heaped less flat, for the whole cluster (positive if flat is lower), in eV", "methods_and_checks": ["Slab DFT in our DFT code, on the lowest flat and heaped clusters that a search with learned potentials and DFT found. Each semilocal method relaxed those, and any hybrid's or VASP's values are single points. A positive binding is a gain. One that breaks or much stretches a bond of the slab counts as reacted, and is used only where no other was found, or where most clusters react. A cluster is heaped if an atom sits on top of others, or stands over 1.2 Å above one and clearly further from the slab, so an upright one counts. Any other is called flat, and can be tilted, puckered or even three-dimensional. Either may be a saddle. This method missed our own marks against measurements. In r²SCAN+rVV10, dimers' binding on metals had a median error of 47% (0.09 eV; always guessing the measured median gives 34%), too strong in 6 of 14, with the right sign in 10 of 11 changes over 0.1 eV. Lone atoms' binding, nearly all on metals, had a median error of 26% (0.53 eV; always guessing the measured median gives 15%), too strong in 21 of 26, with the right sign in 48 of 62 changes over 0.1 eV. Whether the flat cluster of six is the lower gave the observed wetting in 50 of 59 pairs, and wrongly said 'wets' in 9 and 'does not wet' in 0, while guessing that metals alone are wetted gets 50. No nitride, silica or passivated face was among these. The search can miss a form's lowest cluster, and the slab, its mesh or a sheet's cell can be too small. A search of twice the effort from another seed, on 25 random pairs whose surface mostly stays intact, ended over 0.1 eV lower for 8 of 129 structures and as much higher for 1 (by at most 1.2 eV, or 11% of that one's binding against free atoms). It found 6 forms that the first hadn't, and missed 3. With a denser mesh (and a metal one layer thicker) or a wider sheet, the binding per atom of 12 clusters of four against free atoms moved by at most 0.09 eV (2%). Heaped less flat moved by at most 0.11 eV (10% of its mean size), but for one case whose new search missed the lowest heap, by 2.0 eV."], "members": [{"member": "2 atoms", "note": "Its own record lists doubts.", "r²SCAN+rVV10": 1.01, "PBEsol": 1.31, "rev-vdW-DF2": 0.78, "HSE06+D3(BJ)": 0.77}, {"member": "3 atoms", "note": "Its flat form's atoms differ in height by 1.0 Å, so that form isn't a level layer. Its own record lists doubts.", "r²SCAN+rVV10": -0.19, "PBEsol": -0.21}, {"member": "4 atoms", "note": "Its flat form's atoms differ in height by 1.5 Å, so that form isn't a level layer. Its own record lists doubts.", "r²SCAN+rVV10": -0.49, "PBEsol": -0.63, "rev-vdW-DF2": -0.49, "HSE06+D3(BJ)": -0.54}, {"member": "5 atoms", "note": "Its flat form's atoms differ in height by 1.6 Å, so that form isn't a level layer. Its own record lists doubts.", "r²SCAN+rVV10": -0.2, "PBEsol": -0.37, "rev-vdW-DF2": -0.29}, {"member": "6 atoms", "note": "Its flat form's atoms differ in height by 1.4 Å, so that form isn't a level layer. Its own record lists doubts.", "r²SCAN+rVV10": -0.27, "PBEsol": -0.17, "rev-vdW-DF2": -0.28, "HSE06+D3(BJ)": -0.37}], "agreement": {"margin": 0.05, "all methods": {"on_each_member's_sign": {"agree": 5, "disagree": 0}, "on_each_pair's_order": {"agree": 7, "disagree": 1, "too_close_to_tell": 2}}, "PBEsol against r²SCAN+rVV10": {"on_each_member's_sign": {"agree": 5, "disagree": 0}, "on_each_pair's_order": {"agree": 7, "disagree": 1, "too_close_to_tell": 2}, "mean_difference": 0.014, "mean_absolute_difference_as_percent_of_the_mean_size": 33.8, "mean_absolute_difference_in_changes_between_members_as_percent_of_their_mean_size": 38.3}, "rev-vdW-DF2 against r²SCAN+rVV10": {"on_each_member's_sign": {"agree": 4, "disagree": 0}, "on_each_pair's_order": {"agree": 5, "disagree": 0, "too_close_to_tell": 1}, "mean_difference": -0.0825, "mean_absolute_difference_as_percent_of_the_mean_size": 16.8, "mean_absolute_difference_in_changes_between_members_as_percent_of_their_mean_size": 16.8}, "HSE06+D3(BJ) against r²SCAN+rVV10": {"on_each_member's_sign": {"agree": 3, "disagree": 0}, "on_each_pair's_order": {"agree": 3, "disagree": 0}, "mean_difference": -0.13, "mean_absolute_difference_as_percent_of_the_mean_size": 22.0, "mean_absolute_difference_in_changes_between_members_as_percent_of_their_mean_size": 12.7}}}, {"quantity": "binding of the last atom, against a lone adatom, in eV", "methods_and_checks": ["Slab DFT in our DFT code, on the lowest flat and heaped clusters that a search with learned potentials and DFT found. Each semilocal method relaxed those, and any hybrid's or VASP's values are single points. A positive binding is a gain. One that breaks or much stretches a bond of the slab counts as reacted, and is used only where no other was found, or where most clusters react. A cluster is heaped if an atom sits on top of others, or stands over 1.2 Å above one and clearly further from the slab, so an upright one counts. Any other is called flat, and can be tilted, puckered or even three-dimensional. Either may be a saddle. This method missed our own marks against measurements. In r²SCAN+rVV10, dimers' binding on metals had a median error of 47% (0.09 eV; always guessing the measured median gives 34%), too strong in 6 of 14, with the right sign in 10 of 11 changes over 0.1 eV. Lone atoms' binding, nearly all on metals, had a median error of 26% (0.53 eV; always guessing the measured median gives 15%), too strong in 21 of 26, with the right sign in 48 of 62 changes over 0.1 eV. Whether the flat cluster of six is the lower gave the observed wetting in 50 of 59 pairs, and wrongly said 'wets' in 9 and 'does not wet' in 0, while guessing that metals alone are wetted gets 50. No nitride, silica or passivated face was among these. The search can miss a form's lowest cluster, and the slab, its mesh or a sheet's cell can be too small. A search of twice the effort from another seed, on 25 random pairs whose surface mostly stays intact, ended over 0.1 eV lower for 8 of 129 structures and as much higher for 1 (by at most 1.2 eV, or 11% of that one's binding against free atoms). It found 6 forms that the first hadn't, and missed 3. With a denser mesh (and a metal one layer thicker) or a wider sheet, the binding per atom of 12 clusters of four against free atoms moved by at most 0.09 eV (2%). Heaped less flat moved by at most 0.11 eV (10% of its mean size), but for one case whose new search missed the lowest heap, by 2.0 eV."], "members": [{"member": "2 atoms", "note": "Its own record lists doubts.", "r²SCAN+rVV10": -0.67, "PBEsol": -0.73, "rev-vdW-DF2": -0.62, "HSE06+D3(BJ)": -0.58}, {"member": "3 atoms", "note": "Its flat form's atoms differ in height by 1.0 Å, so that form isn't a level layer. Its own record lists doubts.", "r²SCAN+rVV10": -0.29, "PBEsol": -0.83, "rev-vdW-DF2": -0.15}, {"member": "4 atoms", "note": "Its flat form's atoms differ in height by 1.5 Å, so that form isn't a level layer. Its own record lists doubts.", "r²SCAN+rVV10": 0.12, "PBEsol": -0.04, "rev-vdW-DF2": 0.06}, {"member": "5 atoms", "note": "Its flat form's atoms differ in height by 1.6 Å, so that form isn't a level layer. Its own record lists doubts.", "r²SCAN+rVV10": -0.2, "PBEsol": -0.23, "rev-vdW-DF2": -0.21}, {"member": "6 atoms", "note": "Its flat form's atoms differ in height by 1.4 Å, so that form isn't a level layer. Its own record lists doubts.", "r²SCAN+rVV10": 0.19, "PBEsol": -0.52, "rev-vdW-DF2": 0.11}], "agreement": {"margin": 0.05, "all methods": {"on_each_member's_sign": {"agree": 3, "disagree": 1, "too_close_to_tell": 1}, "on_each_pair's_order": {"agree": 6, "disagree": 4}}, "PBEsol against r²SCAN+rVV10": {"on_each_member's_sign": {"agree": 3, "disagree": 1, "too_close_to_tell": 1}, "on_each_pair's_order": {"agree": 7, "disagree": 3}, "mean_difference": -0.3, "mean_absolute_difference_as_percent_of_the_mean_size": 102.0, "mean_absolute_difference_in_changes_between_members_as_percent_of_their_mean_size": 86.4}, "rev-vdW-DF2 against r²SCAN+rVV10": {"on_each_member's_sign": {"agree": 5, "disagree": 0}, "on_each_pair's_order": {"agree": 8, "disagree": 1, "too_close_to_tell": 1}, "mean_difference": 0.008, "mean_absolute_difference_as_percent_of_the_mean_size": 23.1, "mean_absolute_difference_in_changes_between_members_as_percent_of_their_mean_size": 25.8}}}, {"quantity": "energy per atom over the bulk metal, in eV", "methods_and_checks": ["Slab DFT in our DFT code, on the lowest flat and heaped clusters that a search with learned potentials and DFT found. Each semilocal method relaxed those, and any hybrid's or VASP's values are single points. A positive binding is a gain. One that breaks or much stretches a bond of the slab counts as reacted, and is used only where no other was found, or where most clusters react. A cluster is heaped if an atom sits on top of others, or stands over 1.2 Å above one and clearly further from the slab, so an upright one counts. Any other is called flat, and can be tilted, puckered or even three-dimensional. Either may be a saddle. This method missed our own marks against measurements. In r²SCAN+rVV10, dimers' binding on metals had a median error of 47% (0.09 eV; always guessing the measured median gives 34%), too strong in 6 of 14, with the right sign in 10 of 11 changes over 0.1 eV. Lone atoms' binding, nearly all on metals, had a median error of 26% (0.53 eV; always guessing the measured median gives 15%), too strong in 21 of 26, with the right sign in 48 of 62 changes over 0.1 eV. Whether the flat cluster of six is the lower gave the observed wetting in 50 of 59 pairs, and wrongly said 'wets' in 9 and 'does not wet' in 0, while guessing that metals alone are wetted gets 50. No nitride, silica or passivated face was among these. The search can miss a form's lowest cluster, and the slab, its mesh or a sheet's cell can be too small. A search of twice the effort from another seed, on 25 random pairs whose surface mostly stays intact, ended over 0.1 eV lower for 8 of 129 structures and as much higher for 1 (by at most 1.2 eV, or 11% of that one's binding against free atoms). It found 6 forms that the first hadn't, and missed 3. With a denser mesh (and a metal one layer thicker) or a wider sheet, the binding per atom of 12 clusters of four against free atoms moved by at most 0.09 eV (2%). Heaped less flat moved by at most 0.11 eV (10% of its mean size), but for one case whose new search missed the lowest heap, by 2.0 eV."], "members": [{"member": "2 atoms", "note": "Its own record lists doubts.", "r²SCAN+rVV10": 1.55, "PBEsol": 1.16, "rev-vdW-DF2": 1.32}, {"member": "3 atoms", "note": "Its flat form's atoms differ in height by 1.0 Å, so that form isn't a level layer. Its own record lists doubts.", "r²SCAN+rVV10": 1.54, "PBEsol": 1.31, "rev-vdW-DF2": 1.27}, {"member": "4 atoms", "note": "Its flat form's atoms differ in height by 1.5 Å, so that form isn't a level layer. Its own record lists doubts.", "r²SCAN+rVV10": 1.43, "PBEsol": 1.19, "rev-vdW-DF2": 1.19}, {"member": "5 atoms", "note": "Its flat form's atoms differ in height by 1.6 Å, so that form isn't a level layer. Its own record lists doubts.", "r²SCAN+rVV10": 1.42, "PBEsol": 1.16, "rev-vdW-DF2": 1.2}, {"member": "6 atoms", "note": "Its flat form's atoms differ in height by 1.4 Å, so that form isn't a level layer. Its own record lists doubts.", "r²SCAN+rVV10": 1.36, "PBEsol": 1.19, "rev-vdW-DF2": 1.15}], "agreement": {"margin": 0.04, "all methods": {"on_each_member's_sign": {"agree": 5, "disagree": 0}, "on_each_pair's_order": {"agree": 3, "disagree": 1, "too_close_to_tell": 6}}, "PBEsol against r²SCAN+rVV10": {"on_each_member's_sign": {"agree": 5, "disagree": 0}, "on_each_pair's_order": {"agree": 3, "disagree": 0, "too_close_to_tell": 7}, "mean_difference": -0.258, "mean_absolute_difference_as_percent_of_the_mean_size": 17.7, "mean_absolute_difference_in_changes_between_members_as_percent_of_their_mean_size": 94.0}, "rev-vdW-DF2 against r²SCAN+rVV10": {"on_each_member's_sign": {"agree": 5, "disagree": 0}, "on_each_pair's_order": {"agree": 7, "disagree": 0, "too_close_to_tell": 3}, "mean_difference": -0.234, "mean_absolute_difference_as_percent_of_the_mean_size": 16.0, "mean_absolute_difference_in_changes_between_members_as_percent_of_their_mean_size": 28.0}}}]}